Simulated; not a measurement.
{"material": "R-3 MgPdF₆(01-12) on Fddd RuAl₂(001)", "family": "junctions of semiconductors and insulators", "design": {"substrate": "RuAl2", "film": "MgPdF6", "fit": 1}, "method": "One abrupt interface between two stoichiometric slabs in vacuum, at 0 K, with the film strained to the substrate. Indices are on the axes of each space group's standard setting. Each crystal was relaxed beforehand in r²SCAN+rVV10 in VASP. The learned potential PET-MAD ranked its faces and endings, and with D3 chose the arrangement, and but for magnetic metals and some other magnets set the film's thinning and inner displacements and each slab's far face, which DFT holds as they are. r²SCAN+rVV10 in our DFT code (PAW, 480 eV, dipole correction) relaxed up to 6 Å on each side of the interface, and the same atoms of each slab alone, for up to three pairs of endings. The values are those of the pair with the highest work of separation less the cost of its two cuts, which is the potential's less what the bare slabs gain in DFT. Band edges are those of the unstrained bulk crystals in HSE06, plus any spin–orbit shift from r²SCAN in VASP, lined up by the atoms' potentials in each slab's middle, and followed to the interface along any field there.", "check_against_measurements": {"summary": "The valence offsets were compared with published measurements on 103 pairs, whatever face was measured, and the conduction offsets on 40, many of them derived from measured gaps. They were 0.91 and 0.93 eV off (root mean square). Half of the valence offsets were within 0.38 eV, but 19 missed by over 1 eV, and the worst by 3.9 eV. Sorted afterwards, those with a face that is said to be made neutral by a partly filled plane, or with a warning of a field, did no better than predicting no change, and those with a gap of over 6 eV were about 1.2 eV off. The work and the dipole are unchecked. About a fifth of the library was added after this comparison: most of its magnets, ordered alloys and semimetals, every crystal of over 24 atoms, and those with Pr, Nd or a noble gas.", "properties": {"valence offset": {"bar": "missed, with a mean error in a change of 0.92 eV, against a bar of 0.35 and 1.76 for predicting no change", "least_change_taken_as_resolved": "0.95 eV"}, "conduction offset": {"bar": "missed, with a mean error in a change of 0.70 eV, against a bar of 0.35 and 1.42 for predicting no change", "least_change_taken_as_resolved": "0.95 eV"}}}, "known_limit": "Our DFT code often warns that a k-mesh, which is shifted off Γ, lacks the crystal's symmetry. For 107 bulk crystals with that warning, the HSE06 gaps were within 0.1 eV of VASP's. Its effect on the slabs is untested.", "warnings": ["Nothing tests how far the two crystals would react in time, or whether this interface could be grown. Other faces, endings or oxygen contents can give very different values."], "caution": "Some of these results are doubtful; see the notes after them.", "substrate": {"formula": "RuAl2", "space_group": "Fddd", "lattice_lengths_A": [4.699, 7.963, 8.772], "face": "(001)", "cells_in_the_ending": 1, "outer_planes_before_relaxing": "RuAl₂, RuAl₂ at 2.2 Å", "on_the_relaxed_bare_face": "each element's outermost atom lies at a depth of 0.0 Å for Al and 0.1 Å for Ru", "hse06_gap_eV": 0.59, "r2scan_rvv10_gap_without_spin_orbit_coupling_eV": 0.18, "spin_orbit_coupling_included": true, "bare_ionisation_energy_eV": 4.35, "bare_electron_affinity_eV": 3.76}, "film": {"formula": "MgPdF6", "space_group": "R-3", "lattice_lengths_A": [4.859, 4.859, 13.521], "face": "(01-12)", "cells_in_the_ending": 1, "outer_planes_before_relaxing": "F, F₂ at 1.2 Å, MgPd at 1.8 Å, F₂ at 2.3 Å (the cut goes through a plane of F₂, and leaves it partly filled, with F)", "on_the_relaxed_bare_face": "each element's outermost atom lies at a depth of 0.0 Å for F, 1.7 Å for Pd and 1.9 Å for Mg", "note": "The lattice lengths are the unstrained crystal's, and the bare levels the strained film's.", "hse06_gap_eV": 4.24, "r2scan_rvv10_gap_without_spin_orbit_coupling_eV": 2.47, "spin_orbit_coupling_included": true, "bare_ionisation_energy_eV": 11.07, "bare_electron_affinity_eV": 6.83}, "fit": "3 cells of MgPdF₆(01-12) on 4 of RuAl₂(001), with [2-1-10] along [100], in 74.8 Å² and 276 atoms; the film is strained by +0.0% and −3.3% in the plane and +0.2% along its normal", "values": {"valence_offset_eV": -3.23, "conduction_offset_eV": 0.42, "work_of_separation_J_per_m2": 4.82, "shortest_distance_across_A": 1.7, "interface_dipole_eV": 3.49, "alignment": "straddling (type I), with the lower conduction edge in RuAl₂ and the higher valence edge in RuAl₂"}, "standard_errors": {}, "definitions": {"valence_offset_eV": "The film's valence edge less the substrate's.", "conduction_offset_eV": "The film's conduction edge less the substrate's.", "work_of_separation_J_per_m2": "The energy to part the interface into two relaxed slabs, with the film still strained.", "shortest_distance_across_A": "The shortest distance between an atom of the substrate and one of the film.", "interface_dipole_eV": "How far joining raises the film's levels against the substrate's, from where a common vacuum level puts them."}, "search": ["the learned potential PET-MAD, with D3's dispersion, relaxed 32 placings, and has a work of separation of 4.19 J/m² for this one", "RuAl₂ ends, before relaxing and in one cell of its face, in RuAl₂, RuAl₂ at 2.2 Å", "MgPdF₆ ends, before relaxing and in one cell of its face, in F, F₂ at 1.2 Å, MgPd at 1.8 Å, F₂ at 2.3 Å (the cut goes through a plane of F₂, and leaves it partly filled, with F)"], "other_endings": [], "bonding": "shortest distance across 1.70 Å (F–Al, the film's atom first); contacts within 1.17 times their covalent radii and 0.7 Å of both atoms' shortest: F–Al 25.4 per nm² at 1.70–1.94 Å, F–Ru 6.7 per nm² at 2.18–2.32 Å, Pd–Ru 1.3 per nm² at 2.57 Å", "structure": {"cell_A": [[-2.388, 4.047, 0.0], [-13.715, -8.094, 0.0], [0.0, 0.0, 60.48]], "symbols": "Ru Al Al Ru Al Al Ru Al Al Ru Al Al Ru Al Al Ru Al Al Ru Al Al Ru Al Al Ru Al Al Ru Al Al Ru Al Al Ru Al Al Ru Al Al Ru Al Al Ru Al Al Ru Al Al Ru Al Al Ru Al Al Ru Al Al Ru Al Al Ru Al Al Ru Al Al Ru Al Al Ru Al Al Ru Al Al Ru Al Al Ru Al Al Ru Al Al Ru Al Al Ru Al Al Ru Al Al Ru Al Al Ru Al Al Ru Al Al Ru Al Al Ru Al Al Ru Al Al Ru Al Al Ru Al Al Ru Al Al Ru Al Al Ru Al Al Ru Al Al Ru Al Al F F F Mg Pd F F F F F F Mg Pd F F F F F F Mg Pd F F F F F F Mg Pd F F F F F F Mg Pd F F F F F F Mg Pd F F F F F F Mg Pd F F F F F F Mg Pd F F F F F F Mg Pd F F F F F F Mg Pd F F F F F F Mg Pd F F F F F F Mg Pd F F F F F F Mg Pd F F F F F F Mg Pd F F F F F F Mg Pd F F F F F F Mg Pd F F F F F F Mg Pd F F F F F F Mg Pd F F F", "substrate_atoms": 132, "positions_from_the_learned_potential_A": [[-10.36, -2.03, 7.85], [-7.99, -3.39, 7.65], [-8.12, -0.66, 7.65], [-11.48, -4.05, 9.99], [-9.22, -2.73, 9.92], [-6.89, -1.33, 9.91], [-9.17, -4.05, 12.15], [-9.19, -1.34, 12.12], [-6.91, -2.71, 12.12], [-8.05, -2.02, 14.31], [-5.79, -0.69, 14.31], [-10.31, -3.36, 14.31], [-10.36, -2.02, 16.5], [-8.0, -3.36, 16.5], [-8.11, -0.69, 16.5], [-11.48, -4.05, 18.7], [-9.22, -2.72, 18.7], [-6.88, -1.33, 18.7], [-9.17, -4.05, 20.89], [-9.19, -1.33, 20.89], [-6.91, -2.72, 20.89], [-8.05, -2.02, 23.08], [-5.79, -0.69, 23.08], [-10.31, -3.36, 23.08], [-10.36, -2.03, 25.23], [-8.03, -3.34, 25.29], [-8.11, -0.69, 25.23], [-11.45, -4.07, 27.41], [-9.23, -2.65, 27.58], [-6.9, -1.35, 27.39], [-9.27, -4.17, 29.46], [-8.82, -1.32, 30.82], [-6.96, -2.98, 29.51], [-5.74, -2.03, 7.85], [-5.76, 0.65, 7.65], [-3.49, -0.66, 7.65], [-9.25, -0.0, 9.99], [-6.99, 1.32, 9.92], [-2.27, -1.33, 9.91], [-6.94, -0.0, 12.15], [-4.57, -1.34, 12.12], [-4.68, 1.33, 12.12], [-5.82, 2.02, 14.31], [-1.17, -0.69, 14.31], [-5.69, -3.36, 14.31], [-5.74, -2.02, 16.5], [-5.76, 0.69, 16.5], [-3.48, -0.69, 16.5], [-9.25, -0.0, 18.7], [-4.6, -2.72, 18.7], [-2.26, -1.33, 18.7], [-6.93, -0.0, 20.89], [-4.57, -1.33, 20.89], [-4.68, 1.33, 20.89], [-5.82, 2.02, 23.08], [-1.17, -0.69, 23.08], [-8.07, 0.69, 23.08], [-5.72, -2.03, 25.25], [-5.76, 0.7, 25.32], [-3.51, -0.69, 25.27], [-9.24, -0.05, 27.34], [-4.61, -2.69, 27.54], [-2.24, -1.29, 27.4], [-7.07, -0.13, 29.48], [-4.9, -1.46, 29.97], [-4.5, 1.36, 29.65], [-3.51, 2.02, 7.85], [-1.14, 0.65, 7.65], [-14.97, -4.71, 7.65], [-4.63, -0.0, 9.99], [-2.36, 1.32, 9.92], [-13.75, -5.37, 9.91], [-2.31, -0.0, 12.15], [-2.33, 2.71, 12.12], [-13.77, -6.76, 12.12], [-1.19, 2.02, 14.31], [-12.65, -4.74, 14.31], [-3.45, 0.69, 14.31], [-3.51, 2.02, 16.5], [-1.14, 0.69, 16.5], [-14.96, -4.74, 16.5], [-4.62, -0.0, 18.7], [-2.37, 1.33, 18.7], [-13.74, -5.38, 18.7], [-2.31, -0.0, 20.89], [-2.33, 2.72, 20.89], [-13.77, -6.76, 20.89], [-1.19, 2.02, 23.08], [-12.65, -4.74, 23.08], [-3.45, 0.69, 23.08], [-3.51, 2.01, 25.26], [-1.18, 0.71, 25.32], [-14.97, -4.73, 25.26], [-4.62, -0.02, 27.53], [-2.33, 1.47, 27.68], [-13.7, -5.37, 27.45], [-2.15, -0.19, 29.5], [-2.98, 3.04, 31.45], [-13.77, -6.94, 29.64], [-12.6, -6.07, 7.85], [-12.62, -3.39, 7.65], [-10.35, -4.71, 7.65], [-2.39, 4.04, 9.99], [-13.84, -2.73, 9.92], [-9.13, -5.37, 9.91], [-13.79, -4.05, 12.15], [-11.42, -5.38, 12.12], [-11.54, -2.71, 12.12], [-10.29, -6.07, 14.31], [-8.03, -4.74, 14.31], [-12.54, -7.4, 14.31], [-12.6, -6.07, 16.5], [-12.62, -3.36, 16.5], [-10.34, -4.74, 16.5], [0.0, 0.0, 18.7], [-11.46, -6.76, 18.7], [-9.11, -5.38, 18.7], [-13.79, -4.05, 20.89], [-11.43, -5.38, 20.89], [-11.53, -2.72, 20.89], [-10.29, -6.07, 23.08], [-8.03, -4.74, 23.08], [-14.93, -3.36, 23.08], [-12.59, -6.08, 25.24], [-12.63, -3.35, 25.29], [-10.36, -4.74, 25.25], [-13.69, -8.06, 27.37], [-11.44, -6.75, 27.54], [-11.51, -1.34, 27.4], [-13.63, -4.13, 29.53], [-11.48, -5.43, 29.97], [-11.5, -2.77, 29.64], [-13.55, -6.36, 52.83], [-15.37, -4.84, 51.69], [-12.72, -4.11, 51.7], [-3.41, 3.06, 50.9], [-13.73, -5.64, 51.13], [-1.04, 0.93, 50.57], [-12.08, -6.45, 50.58], [-13.89, -4.9, 49.31], [-2.89, 2.54, 49.13], [-11.46, -5.27, 48.02], [-13.39, -7.3, 48.0], [-13.34, -5.41, 47.46], [-3.1, 3.35, 47.4], [-13.3, -3.54, 46.85], [-1.48, 2.5, 46.84], [-0.89, 0.04, 45.66], [-12.79, -5.95, 45.59], [-14.58, -4.36, 44.4], [-2.77, 1.68, 44.39], [-2.73, 3.56, 43.83], [-12.96, -5.21, 43.83], [-14.02, -6.69, 43.27], [-11.35, -6.05, 43.26], [-13.14, -4.46, 42.08], [-2.18, 3.03, 42.0], [-1.58, 0.58, 40.82], [-12.63, -6.87, 40.81], [-12.59, -4.99, 40.25], [-2.36, 3.78, 40.25], [-3.41, 2.3, 39.69], [-14.46, -5.15, 39.68], [-13.86, -7.61, 38.5], [-12.04, -5.52, 38.42], [-13.84, -3.93, 37.24], [-2.02, 2.11, 37.23], [-15.68, -4.1, 36.71], [-12.22, -4.76, 36.69], [-13.25, -6.28, 36.04], [-1.31, 0.07, 35.64], [-12.35, -3.95, 34.95], [-14.98, -4.56, 34.79], [-13.2, -6.34, 33.32], [-10.98, -5.64, 31.66], [-10.67, -3.59, 33.99], [-13.81, -3.04, 33.16], [-1.71, 2.23, 32.29], [-11.95, -3.56, 32.6], [-15.32, -3.74, 31.11], [-4.4, -0.96, 52.83], [-6.23, 0.56, 51.69], [-3.58, 1.29, 51.7], [-7.98, 0.36, 50.9], [-4.58, -0.25, 51.13], [-5.61, -1.77, 50.57], [-2.94, -1.05, 50.58], [-4.75, 0.49, 49.31], [-7.46, -0.16, 49.13], [-2.32, 0.13, 48.02], [-4.24, -1.91, 48.0], [-4.2, -0.01, 47.46], [-7.67, 0.65, 47.4], [-4.16, 1.86, 46.85], [-6.06, -0.19, 46.84], [-5.46, -2.65, 45.66], [-3.64, -0.56, 45.59], [-5.44, 1.03, 44.4], [-7.34, -1.02, 44.39], [-7.3, 0.86, 43.83], [-3.82, 0.19, 43.83], [-4.88, -1.29, 43.27], [-2.2, -0.65, 43.26], [-4.0, 0.94, 42.08], [-6.75, 0.34, 42.0], [-6.16, -2.12, 40.82], [-3.49, -1.48, 40.81], [-3.45, 0.41, 40.25], [-6.93, 1.08, 40.25], [-7.99, -0.4, 39.69], [-5.31, 0.24, 39.68], [-4.72, -2.22, 38.5], [-2.9, -0.12, 38.42], [-4.69, 1.47, 37.24], [-6.6, -0.58, 37.23], [-6.56, 1.29, 36.76], [-3.05, 0.64, 36.62], [-4.03, -0.93, 36.06], [-5.99, -2.85, 36.0], [-3.19, 1.47, 34.58], [-5.97, 0.61, 34.68], [-4.26, -1.02, 33.32], [-1.47, -0.35, 32.81], [-1.17, 1.74, 34.27], [-4.96, 2.19, 33.89], [-5.72, -0.51, 31.27], [-3.74, 1.34, 31.29], [-3.39, -1.5, 30.88], [-8.98, -3.66, 52.83], [-10.8, -2.14, 51.69], [-8.15, -1.41, 51.7], [-12.56, -2.34, 50.9], [-9.15, -2.94, 51.13], [-10.19, -4.47, 50.57], [-7.51, -3.75, 50.58], [-9.32, -2.2, 49.31], [-12.03, -2.85, 49.13], [-6.89, -2.57, 48.02], [-8.81, -4.6, 48.0], [-8.77, -2.71, 47.46], [-12.24, -2.05, 47.4], [-8.73, -0.84, 46.85], [-10.63, -2.89, 46.84], [-10.03, -5.35, 45.66], [-8.21, -3.26, 45.59], [-10.01, -1.67, 44.4], [-11.91, -3.72, 44.39], [-11.87, -1.83, 43.83], [-8.39, -2.51, 43.83], [-9.45, -3.99, 43.27], [-6.78, -3.35, 43.26], [-8.57, -1.76, 42.08], [-11.32, -2.36, 42.0], [-10.73, -4.82, 40.82], [-8.06, -4.18, 40.81], [-8.02, -2.29, 40.25], [-11.5, -1.61, 40.25], [-12.56, -3.1, 39.69], [-9.88, -2.45, 39.68], [-9.29, -4.92, 38.5], [-7.47, -2.82, 38.42], [-9.27, -1.23, 37.24], [-11.17, -3.28, 37.23], [-11.15, -1.39, 36.78], [-7.65, -2.07, 36.67], [-8.69, -3.59, 36.02], [-10.56, -5.48, 35.92], [-7.81, -1.24, 34.75], [-10.57, -1.87, 34.84], [-8.95, -3.85, 33.25], [-6.06, -2.98, 33.2], [-6.19, -1.06, 33.49], [-9.53, -0.37, 34.0], [-10.19, -2.44, 31.12], [-7.86, -1.43, 32.24], [-7.6, -4.04, 31.06]], "relaxed_positions_A": [[-10.36, -2.03, 7.85], [-7.99, -3.39, 7.65], [-8.12, -0.66, 7.65], [-11.48, -4.05, 9.99], [-9.22, -2.73, 9.92], [-6.89, -1.33, 9.91], [-9.17, -4.05, 12.15], [-9.19, -1.34, 12.12], [-6.91, -2.71, 12.12], [-8.05, -2.02, 14.31], [-5.79, -0.69, 14.31], [-10.31, -3.36, 14.31], [-10.36, -2.02, 16.5], [-8.0, -3.36, 16.5], [-8.11, -0.69, 16.5], [-11.48, -4.05, 18.7], [-9.22, -2.72, 18.7], [-6.88, -1.33, 18.7], [-9.17, -4.05, 20.89], [-9.19, -1.33, 20.89], [-6.91, -2.72, 20.89], [-8.05, -2.02, 23.08], [-5.79, -0.69, 23.08], [-10.31, -3.36, 23.08], [-10.35, -2.02, 25.28], [-8.04, -3.34, 25.3], [-8.12, -0.68, 25.28], [-11.45, -4.08, 27.46], [-9.23, -2.66, 27.59], [-6.92, -1.3, 27.5], [-9.25, -4.24, 29.56], [-8.17, -0.44, 31.74], [-6.94, -3.14, 29.75], [-5.74, -2.03, 7.85], [-5.76, 0.65, 7.65], [-3.49, -0.66, 7.65], [-9.25, -0.0, 9.99], [-6.99, 1.32, 9.92], [-2.27, -1.33, 9.91], [-6.94, -0.0, 12.15], [-4.57, -1.34, 12.12], [-4.68, 1.33, 12.12], [-5.82, 2.02, 14.31], [-1.17, -0.69, 14.31], [-5.69, -3.36, 14.31], [-5.74, -2.02, 16.5], [-5.76, 0.69, 16.5], [-3.48, -0.69, 16.5], [-9.25, 0.0, 18.7], [-4.6, -2.72, 18.7], [-2.26, -1.33, 18.7], [-6.93, 0.0, 20.89], [-4.57, -1.33, 20.89], [-4.68, 1.33, 20.89], [-5.82, 2.02, 23.08], [-1.17, -0.69, 23.08], [-8.07, 0.69, 23.08], [-5.75, -2.01, 25.3], [-5.75, 0.69, 25.28], [-3.49, -0.69, 25.29], [-9.28, 0.03, 27.46], [-4.6, -2.64, 27.44], [-2.23, -1.32, 27.46], [-7.0, 0.22, 29.55], [-4.64, -1.37, 29.75], [-4.44, 1.4, 29.77], [-3.51, 2.02, 7.85], [-1.14, 0.65, 7.65], [-14.97, -4.71, 7.65], [-4.63, -0.0, 9.99], [-2.36, 1.32, 9.92], [-13.75, -5.37, 9.91], [-2.31, -0.0, 12.15], [-2.33, 2.71, 12.12], [-13.77, -6.76, 12.12], [-1.19, 2.02, 14.31], [-12.65, -4.74, 14.31], [-3.45, 0.69, 14.31], [-3.51, 2.02, 16.5], [-1.14, 0.69, 16.5], [-14.96, -4.74, 16.5], [-4.62, 0.0, 18.7], [-2.37, 1.33, 18.7], [-13.74, -5.38, 18.7], [-2.31, 0.0, 20.89], [-2.33, 2.72, 20.89], [-13.77, -6.76, 20.89], [-1.19, 2.02, 23.08], [-12.65, -4.74, 23.08], [-3.45, 0.69, 23.08], [-3.52, 2.02, 25.28], [-1.17, 0.7, 25.29], [-14.97, -4.73, 25.24], [-4.61, 0.01, 27.56], [-2.31, 1.46, 27.57], [-13.71, -5.33, 27.4], [-2.2, -0.05, 29.47], [-2.43, 2.94, 32.27], [-13.7, -6.85, 29.54], [-12.6, -6.07, 7.85], [-12.62, -3.39, 7.65], [-10.35, -4.71, 7.65], [-2.39, 4.04, 9.99], [-13.84, -2.73, 9.92], [-9.13, -5.37, 9.91], [-13.79, -4.05, 12.15], [-11.42, -5.38, 12.12], [-11.54, -2.71, 12.12], [-10.29, -6.07, 14.31], [-8.03, -4.74, 14.31], [-12.54, -7.4, 14.31], [-12.6, -6.07, 16.5], [-12.62, -3.36, 16.5], [-10.34, -4.74, 16.5], [0.0, 0.0, 18.7], [-11.46, -6.76, 18.7], [-9.11, -5.38, 18.7], [-13.79, -4.05, 20.89], [-11.43, -5.38, 20.89], [-11.53, -2.72, 20.89], [-10.29, -6.07, 23.08], [-8.03, -4.74, 23.08], [-14.93, -3.36, 23.08], [-12.59, -6.07, 25.25], [-12.62, -3.35, 25.28], [-10.35, -4.75, 25.26], [-13.69, -8.07, 27.39], [-11.46, -6.74, 27.49], [-11.51, -1.34, 27.42], [-13.71, -4.11, 29.59], [-11.5, -5.51, 29.9], [-11.55, -2.74, 29.64], [-14.13, -6.95, 53.0], [-15.96, -5.44, 51.86], [-13.3, -4.7, 51.87], [-3.99, 2.46, 51.06], [-14.31, -6.24, 51.29], [-1.62, 0.34, 50.73], [-12.66, -7.04, 50.74], [-14.47, -5.5, 49.48], [-3.47, 1.95, 49.29], [-12.04, -5.86, 48.18], [-13.97, -7.9, 48.16], [-13.92, -6.0, 47.62], [-3.68, 2.75, 47.57], [-13.88, -4.13, 47.02], [-2.06, 1.91, 47.0], [-1.47, -0.55, 45.82], [-13.37, -6.55, 45.75], [-15.16, -4.96, 44.57], [-3.35, 1.08, 44.56], [-3.31, 2.97, 43.99], [-13.54, -5.8, 44.0], [-14.6, -7.28, 43.44], [-11.93, -6.64, 43.42], [-13.72, -5.05, 42.24], [-2.76, 2.44, 42.17], [-2.17, -0.02, 40.98], [-13.21, -7.47, 40.98], [-13.17, -5.58, 40.41], [-2.94, 3.19, 40.42], [-4.0, 1.7, 39.86], [-15.04, -5.75, 39.84], [-14.44, -8.21, 38.66], [-12.63, -6.11, 38.59], [-14.42, -4.52, 37.4], [-2.61, 1.52, 37.4], [-16.23, -4.69, 36.91], [-12.81, -5.31, 36.66], [-13.78, -6.9, 35.94], [-1.92, -0.57, 35.93], [-12.52, -4.68, 34.17], [-15.75, -5.26, 35.07], [-12.67, -7.93, 32.68], [-11.32, -5.36, 31.65], [-10.69, -4.45, 34.67], [-13.12, -4.48, 32.07], [-1.44, 1.66, 32.85], [-10.46, -2.97, 30.97], [-16.66, -4.01, 30.91], [-4.99, -1.56, 53.0], [-6.81, -0.04, 51.86], [-4.16, 0.69, 51.87], [-8.57, -0.23, 51.06], [-5.16, -0.84, 51.29], [-6.2, -2.36, 50.73], [-3.52, -1.65, 50.74], [-5.33, -0.1, 49.48], [-8.04, -0.75, 49.29], [-2.9, -0.46, 48.18], [-4.82, -2.5, 48.16], [-4.78, -0.61, 47.62], [-8.25, 0.05, 47.57], [-4.74, 1.27, 47.02], [-6.64, -0.79, 47.0], [-6.04, -3.25, 45.82], [-4.22, -1.15, 45.75], [-6.02, 0.44, 44.57], [-7.92, -1.62, 44.56], [-7.88, 0.27, 43.99], [-4.4, -0.4, 44.0], [-5.46, -1.89, 43.44], [-2.79, -1.24, 43.42], [-4.58, 0.34, 42.24], [-7.33, -0.26, 42.17], [-6.74, -2.72, 40.98], [-4.07, -2.07, 40.98], [-4.03, -0.18, 40.41], [-7.51, 0.49, 40.42], [-8.57, -0.99, 39.86], [-5.9, -0.35, 39.84], [-5.3, -2.81, 38.66], [-3.48, -0.71, 38.59], [-5.28, 0.88, 37.4], [-7.18, -1.18, 37.4], [-7.09, 0.71, 36.91], [-3.67, 0.07, 36.71], [-4.66, -1.51, 36.02], [-6.27, -3.3, 35.72], [-3.48, 0.66, 34.34], [-6.24, 0.18, 34.92], [-4.5, -1.72, 33.34], [-1.52, -0.93, 33.15], [-1.58, 1.03, 34.72], [-5.17, 1.56, 33.9], [-5.12, 0.02, 30.91], [-3.16, 1.69, 31.09], [-3.18, -1.55, 30.91], [-9.56, -4.26, 53.0], [-11.38, -2.74, 51.86], [-8.73, -2.0, 51.87], [-13.14, -2.93, 51.06], [-9.74, -3.54, 51.29], [-10.77, -5.06, 50.73], [-8.09, -4.34, 50.74], [-9.9, -2.8, 49.48], [-12.61, -3.45, 49.29], [-7.47, -3.16, 48.18], [-9.4, -5.2, 48.16], [-9.35, -3.3, 47.62], [-12.82, -2.64, 47.57], [-9.31, -1.43, 47.02], [-11.21, -3.49, 47.0], [-10.61, -5.95, 45.82], [-8.8, -3.85, 45.75], [-10.59, -2.26, 44.57], [-12.49, -4.31, 44.56], [-12.45, -2.43, 43.99], [-8.97, -3.1, 44.0], [-10.03, -4.58, 43.44], [-7.36, -3.94, 43.42], [-9.15, -2.36, 42.24], [-11.91, -2.96, 42.17], [-11.31, -5.41, 40.98], [-8.64, -4.77, 40.98], [-8.6, -2.88, 40.41], [-12.08, -2.21, 40.42], [-13.14, -3.69, 39.86], [-10.47, -3.05, 39.84], [-9.87, -5.51, 38.66], [-8.05, -3.41, 38.59], [-9.85, -1.82, 37.4], [-11.75, -3.88, 37.4], [-11.66, -2.02, 36.96], [-8.13, -2.7, 36.77], [-9.2, -4.24, 36.1], [-11.02, -5.98, 35.91], [-8.17, -1.88, 34.82], [-11.0, -2.57, 35.01], [-9.31, -4.46, 33.36], [-6.47, -3.56, 33.07], [-6.12, -1.76, 34.42], [-9.91, -1.1, 34.04], [-7.93, -2.0, 30.74], [-6.88, -1.0, 32.7], [-7.54, -4.43, 31.04]], "largest_force_eV_per_A": 0.04}, "notes_on_the_results": {"warnings": ["Alone, the slab of RuAl₂ has states deep in its gap, as a face that isn't fully reconstructed does. Its bare levels, the dipole and the work may therefore be far from a real surface's, and so may the line-up where the crystals hardly bond.", "MgPdF₆'s bare levels, and so the dipole, are those of its partly filled plane, and may be far from a real surface's. So may the line-up, where the crystals hardly bond.", "The joined cell has next to no gap in r²SCAN, so the offsets depend on how the states there are filled.", "The joined cell has rearranged, moving an atom of Al in RuAl₂ by 2.6 Å and an atom of F in MgPdF₆ by 5.0 Å, and another search could end elsewhere.", "The crystals have begun to react or mix, and the values include that. These atoms have lost at least half of their shortest bonds to their own crystal, and are bonded to the other: 1 Al of RuAl₂ (from Al to F), 1 Al of RuAl₂ (from Ru to F), 5 F of MgPdF₆ (from Mg to Al), 1 Pd of MgPdF₆ (from F to Ru) and 7 F of MgPdF₆ (from Pd to Al)."]}, "run_times": ["structure search with the learned potential PET-MAD and D3 (276 atoms): 1,370 s on 16 vCPUs (AMD EPYC).", "r²SCAN+rVV10 potentials and edges of a bulk crystal in our DFT code, 2 runs (6 to 8 atoms): 6 to 14 s each on 16 vCPUs (AMD EPYC, Intel Xeon).", "HSE06 band edges of a bulk crystal in our DFT code, 2 runs (6 to 8 atoms): 12 to 21 s each on 16 vCPUs (Intel Xeon).", "r²SCAN+rVV10 relaxation of a slab in our DFT code, 5 runs (132 to 276 atoms): 187 to 3,889 s each on 16 vCPUs (AMD EPYC).", "r²SCAN+rVV10 single point of a slab in our DFT code (276 atoms): 379 s on 60 vCPUs (AMD EPYC).", "r²SCAN+rVV10 single point of a slab in our DFT code, 2 runs (132 to 144 atoms): 94 to 261 s each on 16 vCPUs (AMD EPYC, Intel Xeon)."]}